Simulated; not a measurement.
{"formula": "Ni2IrSe4", "space_group": "Imma", "property": "orbital make-up of the electronic states", "method": {"name": "r²SCAN, with Löwdin's projections of the states", "program": "our DFT code", "known_error": "In our tests on 61 crystals, our DFT code and VASP agreed within 0.05 eV on a centre and 1 point on a share nine times in ten, but another choice of orbitals often changes a share by 10 to 60% of itself, and typically moves a centre by 0.1 eV, or by 0.3 for an early metal's d and 0.7 for a metal's p."}, "notes": ["Our DFT code projects the states on free atoms' orbitals, made orthogonal by Löwdin's method, and our own script averages over energy, so counts and shares are approximate.", "A shell's centre is the mean energy of the middle 80% of its filled states, over all its element's atoms, and its marks are the means around their 10% and 90% points. Its count includes its share of the bonds, so a formally empty shell has one too.", "Energies are from the Fermi level, and states are counted down to −12 eV, or −17 for Se 4p. A shell may have gaps between its marks, so its centre is a mean and needn't be a level. Weight in a distant band can pull a mark far out, and the centre too.", "Densities of states are of both spins, and are converged to about 5%, except beside narrow peaks and in dips. Those at the Fermi level are averaged over about 0.1 eV, so beside a steep edge they take in its tail.", "The rest of the states lies in shells that aren't named, such as most elements' outer s, or in no orbital, as between the atoms. Most metals' empty p shells aren't projected on, so their neighbours' counts and shares take in part of that weight.", "These states are calculated without spin–orbit coupling, which would split Ir 5d and Se 4p.", "The remaining notes are on the crystal's structure and ground state.", "Without a U, r²SCAN can turn an insulating sulfide or selenide with moments into a metal, as r²SCAN did GaV₄S₈ in our tests, though most such metals had no gap in HSE06 either."], "caution": "The crystal's structure or ground state is in some doubt; see the notes after the results.", "structure": {"cell": {"a": 7.06, "b": 7.24, "c": 10.092}, "sites": [["Ni", "4c", 0.25, 0.25, 0.25], ["Ni", "4e", 0, 0.25, 0.6289], ["Ir", "4a", 0, 0, 0], ["Se", "8h", 0, 0.016, 0.2455], ["Se", "8i", 0.2382, 0.25, 0.0096]], "relaxed_in": "r²SCAN", "starting_structure": "a guess, made by putting other elements into a known structure and scaling its cell"}, "values": {"filled_shells": {"Ni 3d": {"electrons_per_atom": 8.7, "centre_eV": -2.21, "lower_mark_eV": -4.2, "upper_mark_eV": -0.9}, "Ir 5d": {"electrons_per_atom": 7.7, "centre_eV": -3.06, "lower_mark_eV": -5.8, "upper_mark_eV": -1.0}, "Se 4p": {"electrons_per_atom": 4.4, "centre_eV": -4.17, "lower_mark_eV": -6.4, "upper_mark_eV": -1.2}}, "states_at_the_fermi_level_per_eV_per_atom": 0.56, "mean_states_per_eV_per_atom_in_ranges_from_the_fermi_level": {"−1.5 to 0 eV": 0.75, "−0.3 to 0 eV": 0.5, "0 to 0.3 eV": 0.56, "0 to 1.5 eV": 0.47}, "shares_at_the_fermi_level_percent": {"Se 4p": 49, "Ni 3d": 33, "Ir 5d": 13, "the rest": 5}, "states_at_the_fermi_level_per_eV_per_atom_of_its_element": {"Ni 3d": 0.64, "Ir 5d": 0.52, "Se 4p": 0.47}}, "ground_state": {"method": "r²SCAN", "program": "our DFT code", "energy_above_hull_meV_per_atom": 15, "magnetic_order": "ferrimagnetic"}, "notes_on_the_results": {"notes": ["Within 1.5 eV of the Fermi level the density of states, per eV and atom and averaged over about 0.1 eV, is highest (1.30) at the lower end of that range. Within 1.5 eV of the Fermi level it is lowest (0.26) at the upper end of that range.", "The remaining notes are on the crystal's structure and ground state.", "DFT often gives a metal weak moments that the real one lacks, so this one's may not be real."]}, "run_times": {"this_property": ["Our DFT code, r²SCAN single point with density of states (14 atoms, 6×6×6 k-mesh, 12×12×12 k-mesh for the density of states, spin-polarised): 4.7 min on 16 vCPUs (Intel Xeon)."]}}